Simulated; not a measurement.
{"series": "Pairs of Mg on a site of Ga with a defect on a site of N in wurtzite GaN, at the charge 0", "what_changes": "the partner", "about": "These values are gathered from the members' own records, and the series may have further members that aren't given here. A pair of members is compared in the methods that have both. The methods disagree on it if two put it in opposite orders, each by more than any stated margin, and it's otherwise too close to tell if one is within that margin. Signs are counted likewise. A percentage is null where the mean size is within the margin. Agreement between methods doesn't show that they're right.", "quantities": [{"quantity": "the relaxation volume, in Å³", "methods_and_checks": ["Plane-wave PAW DFT, from supercells' stresses, with each method on its own lattice. Against measurements, and as a share of their mean size, HSE06 missed the volumes of 12 dopants in Si, Ge, GaAs and diamond by 20% on average, the pressure shifts of 16 levels in Si, Ge, GaAs and InP by 19%, and the traceless dipoles of 6 defects in Si and diamond by 26%, with every clear sign right. Most of those levels' shifts are largely the band's own. No other host was checked, and so no oxide or nitride."], "members": [{"member": "As on a site of N", "HSE06": 18.5, "DD-r²SCAN": 18.3, "r²SCAN": 18.5}, {"member": "O on a site of N", "HSE06": 2.4, "DD-r²SCAN": 2.3, "r²SCAN": 2.4}, {"member": "P on a site of N", "HSE06": 16.3, "DD-r²SCAN": 16.1, "r²SCAN": 16.2}, {"member": "S on a site of N", "HSE06": 14.3, "DD-r²SCAN": 14.1, "r²SCAN": 14.3}, {"member": "a vacancy of N", "HSE06": 0.6, "DD-r²SCAN": 0.5, "r²SCAN": 0.3}], "agreement": {"margin": 0.7, "all methods": {"on_each_member's_sign": {"agree": 4, "disagree": 0, "too_close_to_tell": 1}, "on_each_pair's_order": {"agree": 10, "disagree": 0}}, "DD-r²SCAN against HSE06": {"on_each_member's_sign": {"agree": 4, "disagree": 0, "too_close_to_tell": 1}, "on_each_pair's_order": {"agree": 10, "disagree": 0}, "mean_difference": -0.16, "mean_absolute_difference_as_percent_of_the_mean_size": 1.5, "mean_absolute_difference_in_changes_between_members_as_percent_of_their_mean_size": 0.6}, "r²SCAN against HSE06": {"on_each_member's_sign": {"agree": 4, "disagree": 0, "too_close_to_tell": 1}, "on_each_pair's_order": {"agree": 10, "disagree": 0}, "mean_difference": -0.08, "mean_absolute_difference_as_percent_of_the_mean_size": 0.8, "mean_absolute_difference_in_changes_between_members_as_percent_of_their_mean_size": 1.4}}}]}